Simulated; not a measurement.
{"title": "Ordered monolayers of R–OH (R = butyl) on bare monoclinic ZrO₂(001)", "method": "Plane-wave PAW DFT in VASP 6.6.1, at 0 K with no vibrations. rev-vdW-DF2 relaxed the structures, and r²SCAN+rVV10, optB88-vdW and BEEF-vdW are single points on those. The three vdW-DFs use VASP's recommended PAW datasets at 500 eV, and r²SCAN+rVV10 harder ones at 600 eV. The single points have real-space projectors, a dipole correction and on a metal a finer mesh of k-points than the relaxations. Smearing is Gaussian, of 0.15 eV on a metal and otherwise 0.03, and energies are extrapolated to none. At each density, rigid molecules with extended chains were packed from random starts, the learned potential PET-MAD-S with D3 relaxed and varied the best of those, and DFT relaxed the lowest few. The free molecule is the lowest of up to four conformers, with its chain extended. A second search on the potential began from the lowest arrangements of the heads and their protons that it had found with ethyl tails.", "known_errors": "This kind of calculation missed our marks against measured monolayers, each of which was compared at its measured density, or else at the one with the lowest energy per molecule. For 33 layers the change of work function was off by 0.5 to 0.6 eV (69 to 87%, by the functional), mostly too negative, which is about as poor as guessing one value. Only 8 of those were measured from a clean face, and there rev-vdW-DF2 was off by 0.4 eV (56%). The tilts of 22 were off by 23° (109%), mostly too large. The thicknesses of 13 were off by 18%, and the densities of 18 by 19%, both mostly too small. The energies are unchecked. A second, harder search of 55 random layers found a packing over 0.1 eV lower for 3 of them, by up to 0.3 eV (16%). It moved their changes of work function, which depend strongly on the packing, by about 0.14 eV (12%) on average, and by up to 1.6 eV. Finer k-points moved 16 layers' energies by at most 0.02 eV (0.3% on average). The layer is a perfect crystal with at most three molecules in its cell, on a flat face. So small a cell can space the heads unevenly, which overstates a layer's crowding. A real layer has disordered chains, domains and pinholes, and may rebuild the face, as thiolates do on Cu, Ag and Au by binding adatoms. The search started from the stated form of the head, with acidic protons free to move, so another form may be lower. No barrier to forming the layer, or to its falling apart, was calculated. The energies leave out the entropy that a gas loses on binding, and any solvent, so they don't by themselves say which density forms. ", "face": {"name": "bare monoclinic ZrO₂(001)", "made": "The slab was cut from the bulk crystal, with 4 trilayers, of which the lowest is held. Its back is bare and relaxed. It keeps the lattice constants of r²SCAN+rVV10, and was relaxed again in each layer's own cell.", "reference": "In some cells the clean face takes another form, which in rev-vdW-DF2 lowers its energy by 0.14 eV per nm², and changes its work function by +0.34 eV. The energies and changes of work function all count from that form, whose gain per area and vacuum level are from runs in one such cell."}, "molecule": {"formula": "C₄H₁₀O", "smiles": "OCCCC", "R": "butyl"}, "equation": "R–OH → RO* + H*", "notation": "* marks what is on the face, and a negative energy is downhill from the clean face and the gas. The H* is on one of the face's anions. A tilt is from the face's normal, and the thickness runs from the clean face's highest atom to each molecule's highest, both other than H, and is averaged over the cell's molecules. The change of work function is that of the vacuum level over the face, against that under the slab. It leaves out band bending.", "layers": [{"molecules_per_nm²": 3.73, "area_per_molecule_Å²": 26.8, "molecules_in_the_cell": 1, "k_points": "3×3", "energy_of_the_equation_per_molecule_eV": {"rev-vdW-DF2": -2.17, "r²SCAN+rVV10": -2.38, "optB88-vdW": -2.39, "BEEF-vdW": -1.56}, "energy_per_area_in_rev-vdW-DF2_eV_per_nm²": -8.1, "change_of_work_function_eV": {"rev-vdW-DF2": -1.64, "r²SCAN+rVV10": -1.64, "optB88-vdW": -1.64, "BEEF-vdW": -1.59}, "tilt_of_each_tail_degrees": [63], "thickness_Å": 3.6, "gauche_bonds_within_the_cell's_tails": 0, "each_molecule's_bonds_to_the_face_Å": ["O–Zr 2.16, O–Zr 2.19"], "packings_relaxed_with_the_potential": 181, "DFT's_other_packings_above_it_eV_per_molecule": [0.03, 0.09]}, {"molecules_per_nm²": 2.48, "area_per_molecule_Å²": 40.2, "molecules_in_the_cell": 2, "k_points": "2×3", "energy_of_the_equation_per_molecule_eV": {"rev-vdW-DF2": -2.23, "r²SCAN+rVV10": -2.41, "optB88-vdW": -2.44, "BEEF-vdW": -1.74}, "energy_per_area_in_rev-vdW-DF2_eV_per_nm²": -5.5, "change_of_work_function_eV": {"rev-vdW-DF2": -1.34, "r²SCAN+rVV10": -1.34, "optB88-vdW": -1.34, "BEEF-vdW": -1.3}, "tilt_of_each_tail_degrees": [66, 63], "thickness_Å": 3.6, "gauche_bonds_within_the_cell's_tails": 0, "each_molecule's_bonds_to_the_face_Å": ["O–Zr 2.18, O–Zr 2.18", "O–Zr 2.13, O–Zr 2.20"], "packings_relaxed_with_the_potential": 350, "DFT's_other_packings_above_it_eV_per_molecule": [0.03, 0.03]}], "between_the_densities": {"molecules_per_nm²_with_the_lowest_energy_per_molecule": {"rev-vdW-DF2": 2.48, "r²SCAN+rVV10": 2.48, "optB88-vdW": 2.48, "BEEF-vdW": 2.48}, "one_density_is_within_0.05_eV_of_the_lowest_in_every_method": true, "energy_of_each_added_molecule_eV": {"from 2.48 to 3.73 per nm²": {"rev-vdW-DF2": -2.1, "r²SCAN+rVV10": -2.3, "optB88-vdW": -2.3, "BEEF-vdW": -1.2}}, "note": "An added molecule's energy is a small difference between two layers, which magnifies their errors several times."}, "structure_of_one_layer": {"molecules_per_nm²": 3.73, "cell_Å": [[5.128, 0.0, 0.0], [0.0, 5.232, 0.0], [0.0, 0.0, 36.0]], "atoms_Å": ["O 4.07 3.73 1.00 held", "O 1.31 1.07 1.24 held", "Zr 2.83 5.00 1.90 held", "Zr 0.12 2.43 2.08 held", "O 1.55 3.73 2.69 held", "O 3.70 1.30 2.99 held", "O 3.98 3.99 3.59", "O 0.91 1.59 4.02", "Zr 2.53 2.81 4.50", "Zr 4.81 0.20 4.84", "O 1.28 4.19 5.32", "O 3.24 1.28 5.77", "O 3.67 3.84 6.18", "O 0.46 0.95 6.77", "Zr 2.13 4.98 7.13", "Zr 4.42 2.41 7.56", "O 0.91 3.58 7.99", "O 2.82 1.31 8.45", "O 3.27 3.98 8.78", "O -0.01 1.77 9.58", "Zr 1.77 2.79 9.89", "Zr 3.87 0.20 10.12", "O 0.59 4.47 10.70", "O 2.42 1.22 11.03", "O 3.08 3.81 11.31", "C 2.76 3.80 12.71", "C 3.95 3.51 13.61", "C 4.52 2.09 13.49", "C 5.45 1.74 14.65", "H 1.99 3.03 12.87", "H 2.32 4.78 12.97", "H 4.75 4.25 13.42", "H 3.61 3.67 14.65", "H 3.68 1.37 13.44", "H 5.06 2.00 12.52", "H 6.23 2.50 14.79", "H 5.95 0.77 14.50", "H 4.88 1.68 15.59", "H 1.25 5.19 10.95"]}, "run_times": ["rev-vdW-DF2 relaxation of a molecule in VASP, with the learned potential PET-MAD-S choosing the steps, 2 runs (15 atoms): 256 to 331 s each on 32 vCPUs (AMD EPYC).", "single points of a molecule in VASP, in rev-vdW-DF2, optB88-vdW, BEEF-vdW (15 atoms): 272 s on 32 vCPUs (AMD EPYC).", "single points of a molecule in VASP, in r²SCAN+rVV10 (15 atoms): 201 s on 32 vCPUs (AMD EPYC).", "search over packings with the learned potential PET-MAD-S and D3, 6 runs (33 to 39 atoms): 126 to 291 s each on 16 vCPUs (AMD EPYC, Intel Xeon).", "rev-vdW-DF2 relaxation in VASP, with the learned potential PET-MAD-S choosing the steps, 5 runs (24 to 39 atoms): 270 to 361 s each on 16 vCPUs (AMD EPYC, Intel Xeon).", "single points in VASP, in rev-vdW-DF2, optB88-vdW, BEEF-vdW, 2 runs (24 to 39 atoms): 352 to 408 s each on 16 vCPUs (AMD EPYC).", "single points in VASP, in r²SCAN+rVV10, 4 runs (24 to 102 atoms): 184 to 1,324 s each on 32 vCPUs (AMD EPYC).", "single points in VASP, in rev-vdW-DF2, with spin (39 atoms): 219 s on 16 vCPUs (Intel Xeon).", "search over packings with the learned potential PET-MAD-S and D3, 6 runs (90 to 102 atoms): 540 to 990 s each on 32 vCPUs (AMD EPYC, Intel Xeon).", "rev-vdW-DF2 relaxation in VASP, with the learned potential PET-MAD-S choosing the steps, 5 runs (72 to 102 atoms): 754 to 1,462 s each on 32 vCPUs (AMD EPYC, Intel Xeon).", "single points in VASP, in rev-vdW-DF2, optB88-vdW, BEEF-vdW, 2 runs (72 to 102 atoms): 792 to 892 s each on 32 vCPUs (AMD EPYC, Intel Xeon).", "single points in VASP, in rev-vdW-DF2, with spin (102 atoms): 1,002 s on 32 vCPUs (AMD EPYC)."]}